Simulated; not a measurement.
{"material": "F-43m ZnSe(110) on Immm RbO(011)", "family": "junctions of semiconductors and insulators", "design": {"substrate": "RbO", "film": "ZnSe", "fit": 1}, "method": "One abrupt interface between two stoichiometric slabs in vacuum, at 0 K, with the film strained to the substrate. Indices are on the axes of each space group's standard setting. Each crystal was relaxed beforehand in r²SCAN+rVV10 in VASP. The learned potential PET-MAD ranked its faces and endings, and with D3 chose the arrangement, and but for magnetic metals and some other magnets set the film's thinning and inner displacements and each slab's far face, which DFT holds as they are. r²SCAN+rVV10 in our DFT code (PAW, 480 eV, dipole correction) relaxed up to 6 Å on each side of the interface, and the same atoms of each slab alone, for up to three pairs of endings. The values are those of the pair with the highest work of separation less the cost of its two cuts, which is the potential's less what the bare slabs gain in DFT. Band edges are those of the unstrained bulk crystals in HSE06, plus any spin–orbit shift from r²SCAN in VASP, lined up by the atoms' potentials in each slab's middle, and followed to the interface along any field there.", "check_against_measurements": {"summary": "The valence offsets were compared with published measurements on 103 pairs, whatever face was measured, and the conduction offsets on 40, many of them derived from measured gaps. They were 0.91 and 0.93 eV off (root mean square). Half of the valence offsets were within 0.38 eV, but 19 missed by over 1 eV, and the worst by 3.9 eV. Sorted afterwards, those with a face that is said to be made neutral by a partly filled plane, or with a warning of a field, did no better than predicting no change, and those with a gap of over 6 eV were about 1.2 eV off. The work and the dipole are unchecked. About a fifth of the library was added after this comparison: most of its magnets, ordered alloys and semimetals, every crystal of over 24 atoms, and those with Pr, Nd or a noble gas.", "properties": {"valence offset": {"bar": "missed, with a mean error in a change of 0.92 eV, against a bar of 0.35 and 1.76 for predicting no change", "least_change_taken_as_resolved": "0.95 eV"}, "conduction offset": {"bar": "missed, with a mean error in a change of 0.70 eV, against a bar of 0.35 and 1.42 for predicting no change", "least_change_taken_as_resolved": "0.95 eV"}}}, "known_limit": "Our DFT code often warns that a k-mesh, which is shifted off Γ, lacks the crystal's symmetry. For 107 bulk crystals with that warning, the HSE06 gaps were within 0.1 eV of VASP's. Its effect on the slabs is untested.", "warnings": ["Nothing tests how far the two crystals would react in time, or whether this interface could be grown. Other faces, endings or oxygen contents can give very different values."], "caution": "Some of these results are doubtful; see the notes after them.", "substrate": {"formula": "RbO", "space_group": "Immm", "lattice_lengths_A": [4.14, 5.951, 7.025], "face": "(011)", "cells_in_the_ending": 1, "outer_planes_before_relaxing": "Rb, O at 0.5 Å, O at 1.7 Å, Rb at 2.2 Å", "on_the_relaxed_bare_face": "each element's outermost atom lies at a depth of 0.0 Å for Rb and 0.6 Å for O", "hse06_gap_eV": 3.5, "r2scan_rvv10_gap_without_spin_orbit_coupling_eV": 2.21, "spin_orbit_coupling_included": true, "bare_ionisation_energy_eV": 2.63, "bare_electron_affinity_eV": -0.87}, "film": {"formula": "ZnSe", "space_group": "F-43m", "lattice_lengths_A": [5.645, 5.645, 5.645], "face": "(110)", "cells_in_the_ending": 1, "outer_planes_before_relaxing": "ZnSe, ZnSe at 2.0 Å", "on_the_relaxed_bare_face": "each element's outermost atom lies at a depth of 0.0 Å for Se and 0.7 Å for Zn", "note": "The lattice lengths are the unstrained crystal's, and the bare levels the strained film's.", "hse06_gap_eV": 2.34, "r2scan_rvv10_gap_without_spin_orbit_coupling_eV": 1.87, "spin_orbit_coupling_included": true, "bare_ionisation_energy_eV": 6.16, "bare_electron_affinity_eV": 3.82}, "fit": "6 cells of ZnSe(110) on 7 of RbO(011), with [1-10] along [31-1], in 133.4 Å² and 232 atoms; the film is strained by +1.9% and −3.2% in the plane and +0.0% along its normal", "values": {"valence_offset_eV": -1.84, "conduction_offset_eV": -3.0, "work_of_separation_J_per_m2": 0.2, "shortest_distance_across_A": 3.36, "interface_dipole_eV": 1.7, "alignment": "staggered (type II), with the lower conduction edge in ZnSe and the higher valence edge in RbO"}, "standard_errors": {"valence_offset_eV": 0.2, "conduction_offset_eV": 0.2, "interface_dipole_eV": 0.2}, "definitions": {"valence_offset_eV": "The film's valence edge less the substrate's.", "conduction_offset_eV": "The film's conduction edge less the substrate's.", "work_of_separation_J_per_m2": "The energy to part the interface into two relaxed slabs, with the film still strained.", "shortest_distance_across_A": "The shortest distance between an atom of the substrate and one of the film.", "interface_dipole_eV": "How far joining raises the film's levels against the substrate's, from where a common vacuum level puts them.", "standard_errors": "Rough allowances for tied endings, a field in a slab, charge in r²SCAN's bands or a semimetal's gap on the k-mesh. They aren't statistical, and leave out the method's own error."}, "search": ["the learned potential PET-MAD, with D3's dispersion, relaxed 32 placings, and has a work of separation of 0.45 J/m² for this one", "RbO ends, before relaxing and in one cell of its face, in Rb, O at 0.5 Å, O at 1.7 Å, Rb at 2.2 Å", "ZnSe ends, before relaxing and in one cell of its face, in ZnSe, ZnSe at 2.0 Å"], "other_endings": [], "bonding": "shortest distance across 3.36 Å (Se–Rb, the film's atom first); contacts within 1.17 times their covalent radii and 0.7 Å of both atoms' shortest: Se–Rb 5.2 per nm² at 3.36–3.90 Å, Zn–Rb 0.7 per nm² at 3.82 Å", "structure": {"cell_A": [[-6.21, -4.603, 0.0], [10.35, -13.81, 0.0], [0.0, 0.0, 50.4]], "symbols": "Rb O O Rb Rb O O Rb Rb O O Rb Rb O O Rb Rb O O Rb Rb O O Rb Rb O O Rb Rb O O Rb Rb O O Rb Rb O O Rb Rb O O Rb Rb O O Rb Rb O O Rb Rb O O Rb Rb O O Rb Rb O O Rb Rb O O Rb Rb O O Rb Rb O O Rb Rb O O Rb Rb O O Rb Rb O O Rb Rb O O Rb Rb O O Rb Rb O O Rb Rb O O Rb Rb O O Rb Rb O O Rb Zn Se Zn Se Zn Se Zn Se Zn Se Zn Se Zn Se Zn Se Zn Se Zn Se Zn Se Zn Se Zn Se Zn Se Zn Se Zn Se Zn Se Zn Se Zn Se Zn Se Zn Se Zn Se Zn Se Zn Se Zn Se Zn Se Zn Se Zn Se Zn Se Zn Se Zn Se Zn Se Zn Se Zn Se Zn Se Zn Se Zn Se Zn Se Zn Se Zn Se Zn Se Zn Se Zn Se Zn Se Zn Se Zn Se Zn Se Zn Se Zn Se Zn Se Zn Se Zn Se Zn Se Zn Se Zn Se Zn Se Zn Se Zn Se Zn Se Zn Se", "substrate_atoms": 112, "positions_from_the_learned_potential_A": [[2.06, -12.18, 6.51], [2.05, -9.36, 7.07], [4.12, -12.97, 8.22], [4.13, -10.16, 8.76], [4.14, -12.9, 11.08], [4.14, -10.11, 11.62], [2.07, -13.73, 12.77], [2.07, -10.93, 13.31], [2.07, -13.66, 15.62], [2.07, -10.86, 16.16], [2.07, -9.88, 17.31], [4.15, -11.68, 17.88], [2.15, -9.81, 20.24], [4.23, -11.67, 20.69], [4.23, -10.68, 21.81], [2.15, -12.39, 22.47], [-0.01, -7.58, 6.51], [-0.02, -4.75, 7.07], [2.05, -8.37, 8.22], [2.06, -5.56, 8.76], [2.07, -8.3, 11.08], [2.07, -5.5, 11.62], [0.0, -9.13, 12.77], [-0.0, -6.33, 13.31], [0.0, -9.06, 15.62], [0.0, -6.26, 16.16], [0.0, -5.28, 17.31], [2.08, -7.07, 17.89], [0.08, -5.24, 20.25], [2.15, -7.08, 20.76], [2.16, -6.08, 21.87], [0.05, -7.76, 22.59], [-2.08, -2.98, 6.51], [8.26, -13.96, 7.07], [-0.02, -3.76, 8.22], [-0.01, -0.96, 8.76], [-0.0, -3.7, 11.08], [-0.0, -0.9, 11.62], [-2.07, -4.52, 12.77], [-2.07, -1.73, 13.31], [-2.07, -4.45, 15.62], [-2.07, -1.66, 16.16], [8.28, -14.49, 17.31], [0.0, -2.47, 17.89], [8.32, -14.45, 20.22], [0.03, -2.48, 20.75], [0.04, -1.46, 21.84], [-2.03, -3.18, 22.59], [6.2, -12.18, 6.51], [6.19, -9.36, 7.07], [8.26, -12.97, 8.22], [2.06, -14.77, 8.76], [8.28, -12.9, 11.08], [2.07, -14.71, 11.62], [6.21, -13.73, 12.77], [6.21, -10.93, 13.31], [6.21, -13.66, 15.62], [6.21, -10.86, 16.16], [6.21, -9.88, 17.31], [8.28, -11.68, 17.88], [6.25, -9.82, 20.21], [8.28, -11.65, 20.7], [2.09, -15.26, 21.81], [6.27, -12.41, 22.61], [4.13, -7.58, 6.51], [-2.09, -9.36, 7.07], [6.19, -8.37, 8.22], [-0.01, -10.16, 8.76], [6.21, -8.3, 11.08], [0.0, -10.11, 11.62], [4.14, -9.13, 12.77], [4.14, -6.33, 13.31], [4.14, -9.06, 15.62], [4.14, -6.26, 16.16], [-2.07, -9.88, 17.31], [0.01, -11.67, 17.89], [-2.02, -9.83, 20.25], [0.05, -11.64, 20.71], [0.07, -10.64, 21.82], [4.26, -7.81, 22.63], [2.06, -2.98, 6.51], [-4.16, -4.75, 7.07], [-2.09, -8.37, 8.22], [-2.08, -5.56, 8.76], [-2.07, -8.3, 11.08], [-2.07, -5.5, 11.62], [2.07, -4.52, 12.77], [-4.14, -6.33, 13.31], [2.07, -4.45, 15.62], [-4.14, -6.26, 16.16], [-4.14, -5.28, 17.31], [-2.06, -7.07, 17.89], [-4.1, -5.25, 20.24], [-2.01, -7.05, 20.73], [-2.02, -6.04, 21.83], [2.12, -3.2, 22.6], [4.13, -16.79, 6.51], [4.12, -13.96, 7.07], [-4.16, -3.76, 8.22], [6.2, -14.77, 8.76], [-4.14, -3.7, 11.08], [6.21, -14.71, 11.62], [4.14, -18.33, 12.77], [4.14, -15.54, 13.31], [4.14, -18.26, 15.62], [4.14, -15.47, 16.16], [4.14, -14.49, 17.31], [6.22, -16.29, 17.87], [4.18, -14.43, 20.21], [6.26, -16.27, 20.67], [6.25, -15.28, 21.8], [4.16, -17.02, 22.41], [3.56, -15.8, 43.23], [7.52, -11.4, 43.89], [-3.25, -3.49, 41.82], [4.67, -17.26, 41.7], [3.81, -16.12, 39.71], [4.48, -13.78, 39.76], [-3.26, -3.47, 37.74], [4.67, -17.25, 37.74], [3.82, -16.13, 35.75], [4.49, -13.8, 35.75], [-3.26, -3.47, 33.75], [4.67, -17.25, 33.75], [3.82, -16.13, 31.75], [4.49, -13.8, 31.75], [-3.26, -3.46, 29.81], [4.66, -17.25, 29.74], [3.81, -16.12, 27.76], [4.5, -13.79, 27.79], [-3.48, -3.11, 26.32], [4.61, -17.14, 25.69], [0.11, -11.2, 43.23], [4.07, -6.8, 43.89], [3.65, -12.69, 41.82], [1.22, -12.66, 41.7], [0.36, -11.52, 39.71], [1.03, -9.18, 39.76], [3.64, -12.68, 37.74], [1.22, -12.65, 37.74], [0.37, -11.53, 35.75], [1.04, -9.2, 35.75], [3.64, -12.68, 33.75], [1.22, -12.65, 33.75], [0.37, -11.53, 31.75], [1.04, -9.2, 31.75], [3.64, -12.66, 29.81], [1.21, -12.64, 29.73], [0.34, -11.52, 27.75], [1.06, -9.2, 27.8], [3.34, -12.36, 26.3], [1.07, -12.56, 25.66], [-3.34, -6.59, 43.23], [0.62, -2.2, 43.89], [0.2, -8.09, 41.82], [-2.23, -8.05, 41.7], [-3.09, -6.91, 39.71], [-2.42, -4.58, 39.76], [0.19, -8.07, 37.74], [-2.23, -8.05, 37.74], [-3.08, -6.92, 35.75], [-2.41, -4.59, 35.75], [0.19, -8.07, 33.75], [-2.23, -8.05, 33.75], [-3.08, -6.92, 31.75], [-2.41, -4.59, 31.75], [0.19, -8.06, 29.82], [-2.24, -8.04, 29.72], [-3.07, -6.92, 27.72], [-2.39, -4.59, 27.79], [-0.04, -7.72, 26.33], [-2.28, -7.95, 25.62], [6.67, -13.5, 43.23], [4.42, -13.71, 43.89], [-0.14, -1.18, 41.82], [7.77, -14.96, 41.7], [6.91, -13.82, 39.71], [7.58, -11.48, 39.76], [-0.15, -1.17, 37.74], [7.77, -14.95, 37.74], [6.92, -13.83, 35.75], [7.6, -11.5, 35.75], [-0.15, -1.17, 33.75], [7.77, -14.95, 33.75], [6.92, -13.83, 31.75], [7.6, -11.5, 31.75], [-0.16, -1.17, 29.8], [7.76, -14.94, 29.72], [6.94, -13.85, 27.69], [7.59, -11.51, 27.79], [-0.39, -0.84, 26.28], [7.72, -14.84, 25.56], [3.22, -8.9, 43.23], [0.97, -9.1, 43.89], [6.76, -10.39, 41.82], [4.32, -10.35, 41.7], [3.46, -9.22, 39.71], [4.13, -6.88, 39.76], [6.75, -10.37, 37.74], [4.32, -10.35, 37.74], [3.47, -9.22, 35.75], [4.15, -6.89, 35.75], [6.75, -10.37, 33.75], [4.32, -10.35, 33.75], [3.47, -9.22, 31.75], [4.15, -6.89, 31.75], [6.74, -10.37, 29.81], [4.31, -10.33, 29.72], [3.49, -9.26, 27.68], [4.12, -6.91, 27.78], [6.47, -10.08, 26.29], [4.22, -10.29, 25.56], [-0.23, -4.29, 43.23], [-2.48, -4.5, 43.89], [3.31, -5.79, 41.82], [0.87, -5.75, 41.7], [0.01, -4.61, 39.71], [0.68, -2.28, 39.76], [3.3, -5.77, 37.74], [0.87, -5.74, 37.74], [0.02, -4.62, 35.75], [0.7, -2.29, 35.75], [3.3, -5.77, 33.75], [0.87, -5.74, 33.75], [0.02, -4.62, 31.75], [0.7, -2.29, 31.75], [3.29, -5.77, 29.81], [0.86, -5.73, 29.72], [0.04, -4.63, 27.7], [0.71, -2.3, 27.78], [3.05, -5.45, 26.26], [0.79, -5.64, 25.57]], "relaxed_positions_A": [[2.06, -12.18, 6.51], [2.05, -9.36, 7.07], [4.12, -12.97, 8.22], [4.13, -10.16, 8.76], [4.14, -12.9, 11.08], [4.14, -10.11, 11.62], [2.07, -13.73, 12.77], [2.07, -10.93, 13.31], [2.07, -13.66, 15.62], [2.07, -10.86, 16.16], [2.07, -9.88, 17.31], [4.14, -11.68, 17.86], [2.13, -9.79, 20.18], [4.21, -11.64, 20.72], [4.2, -10.63, 21.82], [2.12, -12.4, 22.38], [-0.01, -7.58, 6.51], [-0.02, -4.75, 7.07], [2.05, -8.37, 8.22], [2.06, -5.56, 8.76], [2.07, -8.3, 11.08], [2.07, -5.5, 11.62], [0.0, -9.13, 12.77], [0.0, -6.33, 13.31], [0.0, -9.06, 15.62], [0.0, -6.26, 16.16], [0.0, -5.28, 17.31], [2.08, -7.08, 17.87], [0.06, -5.22, 20.2], [2.13, -7.06, 20.8], [2.13, -6.02, 21.87], [0.02, -7.79, 22.49], [-2.08, -2.98, 6.51], [8.26, -13.96, 7.07], [-0.02, -3.76, 8.22], [-0.01, -0.96, 8.76], [0.0, -3.7, 11.08], [0.0, -0.9, 11.62], [-2.07, -4.52, 12.77], [-2.07, -1.73, 13.31], [-2.07, -4.45, 15.62], [-2.07, -1.66, 16.16], [8.28, -14.49, 17.31], [-0.0, -2.48, 17.87], [8.31, -14.43, 20.17], [0.03, -2.47, 20.79], [0.03, -1.41, 21.84], [-2.05, -3.21, 22.49], [6.2, -12.18, 6.51], [6.19, -9.36, 7.07], [8.26, -12.97, 8.22], [2.06, -14.77, 8.76], [8.28, -12.9, 11.08], [2.07, -14.71, 11.62], [6.21, -13.73, 12.77], [6.21, -10.93, 13.31], [6.21, -13.66, 15.62], [6.21, -10.86, 16.16], [6.21, -9.88, 17.31], [8.28, -11.69, 17.86], [6.24, -9.8, 20.17], [8.28, -11.64, 20.72], [2.09, -15.21, 21.79], [6.26, -12.43, 22.5], [4.13, -7.58, 6.51], [-2.09, -9.36, 7.07], [6.19, -8.37, 8.22], [-0.01, -10.16, 8.76], [6.21, -8.3, 11.08], [0.0, -10.11, 11.62], [4.14, -9.13, 12.77], [4.14, -6.33, 13.31], [4.14, -9.06, 15.62], [4.14, -6.26, 16.16], [-2.07, -9.88, 17.31], [0.0, -11.68, 17.86], [-2.04, -9.82, 20.2], [0.03, -11.63, 20.73], [0.04, -10.59, 21.8], [4.23, -7.81, 22.53], [2.06, -2.98, 6.51], [-4.16, -4.75, 7.07], [-2.09, -8.37, 8.22], [-2.08, -5.56, 8.76], [-2.07, -8.3, 11.08], [-2.07, -5.5, 11.62], [2.07, -4.52, 12.77], [-4.14, -6.33, 13.31], [2.07, -4.45, 15.62], [-4.14, -6.26, 16.16], [-4.14, -5.28, 17.31], [-2.06, -7.08, 17.86], [-4.11, -5.24, 20.18], [-2.03, -7.05, 20.75], [-2.03, -5.99, 21.81], [2.11, -3.21, 22.51], [4.13, -16.79, 6.51], [4.12, -13.96, 7.07], [-4.16, -3.76, 8.22], [6.2, -14.77, 8.76], [-4.14, -3.7, 11.08], [6.21, -14.71, 11.62], [4.14, -18.33, 12.77], [4.14, -15.54, 13.31], [4.14, -18.26, 15.62], [4.14, -15.47, 16.16], [4.14, -14.49, 17.31], [6.21, -16.3, 17.85], [4.18, -14.42, 20.16], [6.26, -16.26, 20.7], [6.25, -15.23, 21.79], [4.15, -17.02, 22.35], [3.56, -15.8, 43.24], [7.52, -11.4, 43.9], [-3.25, -3.49, 41.83], [4.66, -17.26, 41.72], [3.81, -16.12, 39.72], [4.48, -13.78, 39.77], [-3.26, -3.47, 37.75], [4.66, -17.25, 37.75], [3.81, -16.13, 35.76], [4.49, -13.8, 35.76], [-3.26, -3.47, 33.76], [4.66, -17.25, 33.76], [3.81, -16.13, 31.77], [4.49, -13.8, 31.77], [-3.26, -3.46, 29.8], [4.65, -17.24, 29.76], [3.81, -16.13, 27.73], [4.5, -13.79, 27.8], [-3.48, -3.12, 26.3], [4.61, -17.15, 25.68], [0.11, -11.2, 43.24], [4.07, -6.8, 43.9], [3.65, -12.69, 41.83], [1.21, -12.66, 41.72], [0.36, -11.52, 39.72], [1.03, -9.18, 39.77], [3.64, -12.68, 37.75], [1.21, -12.65, 37.75], [0.36, -11.53, 35.76], [1.04, -9.2, 35.76], [3.64, -12.68, 33.76], [1.21, -12.65, 33.76], [0.36, -11.53, 31.77], [1.04, -9.2, 31.77], [3.64, -12.66, 29.81], [1.2, -12.63, 29.75], [0.35, -11.52, 27.72], [1.06, -9.2, 27.81], [3.36, -12.36, 26.29], [1.09, -12.55, 25.65], [-3.34, -6.6, 43.24], [0.62, -2.2, 43.9], [0.2, -8.09, 41.83], [-2.24, -8.05, 41.72], [-3.09, -6.91, 39.72], [-2.42, -4.58, 39.77], [0.19, -8.07, 37.75], [-2.24, -8.05, 37.75], [-3.09, -6.92, 35.76], [-2.41, -4.59, 35.76], [0.19, -8.07, 33.76], [-2.24, -8.05, 33.76], [-3.09, -6.92, 31.77], [-2.41, -4.59, 31.77], [0.18, -8.06, 29.81], [-2.25, -8.03, 29.74], [-3.07, -6.93, 27.68], [-2.39, -4.6, 27.8], [-0.03, -7.72, 26.31], [-2.28, -7.95, 25.61], [6.67, -13.5, 43.24], [4.41, -13.71, 43.9], [-0.14, -1.18, 41.83], [7.77, -14.96, 41.72], [6.91, -13.82, 39.72], [7.58, -11.48, 39.77], [-0.15, -1.17, 37.75], [7.77, -14.95, 37.75], [6.92, -13.83, 35.76], [7.6, -11.5, 35.76], [-0.15, -1.17, 33.76], [7.77, -14.95, 33.76], [6.92, -13.83, 31.77], [7.6, -11.5, 31.77], [-0.16, -1.17, 29.79], [7.75, -14.93, 29.73], [6.94, -13.86, 27.66], [7.59, -11.51, 27.8], [-0.39, -0.87, 26.22], [7.7, -14.84, 25.55], [3.22, -8.9, 43.24], [0.96, -9.1, 43.9], [6.76, -10.39, 41.83], [4.32, -10.35, 41.72], [3.46, -9.22, 39.72], [4.13, -6.88, 39.77], [6.75, -10.37, 37.75], [4.32, -10.35, 37.75], [3.47, -9.22, 35.76], [4.15, -6.89, 35.76], [6.75, -10.37, 33.76], [4.32, -10.35, 33.76], [3.47, -9.22, 31.77], [4.15, -6.89, 31.77], [6.73, -10.37, 29.8], [4.3, -10.32, 29.73], [3.5, -9.26, 27.64], [4.13, -6.91, 27.79], [6.48, -10.08, 26.26], [4.23, -10.28, 25.54], [-0.23, -4.29, 43.24], [-2.49, -4.5, 43.9], [3.31, -5.79, 41.83], [0.87, -5.75, 41.72], [0.01, -4.61, 39.72], [0.68, -2.28, 39.77], [3.3, -5.77, 37.75], [0.87, -5.74, 37.75], [0.02, -4.62, 35.76], [0.7, -2.29, 35.76], [3.3, -5.77, 33.76], [0.87, -5.74, 33.76], [0.02, -4.62, 31.77], [0.7, -2.29, 31.77], [3.28, -5.76, 29.8], [0.85, -5.72, 29.74], [0.05, -4.65, 27.66], [0.7, -2.3, 27.78], [3.06, -5.45, 26.23], [0.8, -5.64, 25.56]], "largest_force_eV_per_A": 0.016}, "notes_on_the_results": {"warnings": ["The slab of ZnSe carries a field, by which its levels are put 0.12 eV lower at the interface than in its middle. The values are less sure for that.", "In r²SCAN's narrower gaps the two crystals' bands overlap, so charge that passes between them may make the offsets too small."]}, "run_times": ["structure search with the learned potential PET-MAD and D3 (232 atoms): 284 s on 16 vCPUs (AMD EPYC).", "r²SCAN+rVV10 potentials and edges of a bulk crystal in our DFT code, 2 runs (2 to 4 atoms): 5 s each on 16 vCPUs (AMD EPYC, Intel Xeon).", "HSE06 band edges of a bulk crystal in our DFT code, 2 runs (2 to 4 atoms): 6 s each on 16 vCPUs (AMD EPYC).", "r²SCAN+rVV10 relaxation of a slab in our DFT code, 3 runs (112 to 232 atoms): 245 to 3,182 s each on 16 vCPUs (Intel Xeon).", "r²SCAN+rVV10 single point of a slab in our DFT code (232 atoms): 594 s on 60 vCPUs (Intel Xeon).", "r²SCAN+rVV10 single point of a slab in our DFT code, 2 runs (112 to 120 atoms): 143 to 403 s each on 16 vCPUs (Intel Xeon)."]}